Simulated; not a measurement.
{"formula": "SrCaAs2O7", "space_group": "P-1", "property": "elastic stiffness", "method": {"name": "r²SCAN, from the stresses under strains of about 1% with the atoms relaxed, at 0 K", "program": "dft", "known_error": "In our tests of r²SCAN on semiconductors and insulators without moments, the bulk modulus was typically 6% from the measured one (167 crystals), and the shear modulus 4%, mostly too high (57)."}, "notes": ["The constants are the independent ones, in Voigt's notation, with x along a and y in the plane of a and b.", "The first three moduli are a polycrystal's, as Hill's means of Reuss's and Voigt's bounds, and they give the sound speeds and the Debye temperature. The hydrostatic bulk modulus is a single crystal's, in the limit of zero pressure. The minimum conductivity is Cahill's estimate of what vibrations alone would carry in the same solid fully disordered, at high temperature, and isn't the crystal's.", "An elastically stable crystal can still have unstable vibrations.", "The remaining notes are on the crystal's structure and ground state.", "The gap in r²SCAN is typically 20 to 30% too narrow, by our tests."], "values": {"bulk_modulus_GPa": 65.8, "shear_modulus_GPa": 35.2, "young_modulus_GPa": 89.7, "poisson_ratio": 0.27, "elastically_stable": true, "elastic_constants_GPa": {"C11": 127, "C12": 30.0, "C13": 47.3, "C22": 133, "C23": 35.1, "C33": 116, "C44": 28.9, "C55": 40.7, "C66": 27.0, "C14": -0.9, "C15": -4.5, "C16": -2.9, "C24": -2.2, "C25": -2.1, "C26": -12.7, "C34": 8.9, "C35": -7.3, "C36": -0.8, "C45": -1.1, "C46": -1.8, "C56": -2.0}, "density_g_per_cm3": 4.19, "hydrostatic_bulk_modulus_GPa": 64.9, "bulk_modulus_bounds_GPa": [64.9, 66.7], "shear_modulus_bounds_GPa": [33.6, 36.9], "universal_anisotropy_index": 0.53, "bulk_over_shear_modulus": 1.87, "young_moduli_along_x_y_z_GPa": [105, 114, 89.9], "linear_compressibilities_along_x_y_z_per_TPa": [4.81, 5.39, 5.22], "longitudinal_sound_speed_km_per_s": 5.19, "transverse_sound_speed_km_per_s": 2.9, "mean_sound_speed_km_per_s": 3.23, "debye_temperature_K": 398, "minimum_lattice_thermal_conductivity_W_per_m_K": 1.1}, "structure": {"cell": {"a": 5.889, "b": 7.173, "c": 7.551, "alpha": 101.58, "beta": 90.12, "gamma": 98.6}, "sites": [["Sr", "2i", 0.1839, 0.2727, 0.4383], ["Ca", "2i", 0.186, 0.1734, 0.9], ["As", "2i", 0.2939, 0.6725, 0.8793], ["As", "2i", 0.3156, 0.7773, 0.3204], ["O", "2i", 0.0965, 0.82, 0.8732], ["O", "2i", 0.1081, 0.9141, 0.3217], ["O", "2i", 0.212, 0.4489, 0.7672], ["O", "2i", 0.2567, 0.6302, 0.4643], ["O", "2i", 0.292, 0.6241, 0.1018], ["O", "2i", 0.4147, 0.1096, 0.6584], ["O", "2i", 0.4385, 0.2263, 0.1494]], "relaxed_in": "r²SCAN", "starting_structure": "a guess, made by putting other elements into another crystal's structure, and relaxing or resizing it with learned potentials"}, "ground_state": {"method": "r²SCAN", "program": "dft", "energy_above_hull_meV_per_atom": 0, "magnetic_order": "none"}, "run_times": {"this_property": ["r²SCAN relaxation in a fixed cell for the elastic constants, 13 runs (22 atoms, 64 k-points): from 11 s (1 step) to 39 s (8 steps) on 16 vCPUs (AMD EPYC), summing to 6.1 min."]}}